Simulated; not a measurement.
{"reaction": "Mo((CH3)3CN)2Cl2 + Si2H6 → Mo(SiH3NC(CH3)3)((CH3)3CN)(SiH3)Cl2", "what": "Addition in the gas: the Si–SiH3 bond of Si2H6 adds across Mo=(CH3)3CN, with SiH3 going to Mo.", "abbreviations": {"(CH3)3CN": "tert-butylimido, bound by N"}, "about": "One reaction of two uncharged molecules in the gas. The first is a precursor for atomic layer or chemical vapour deposition, a fragment of one or the product of its earlier exchanges, and the other a co-reactant, etchant, by-product or radical that it may meet. Such reactions run where doses overlap, and are only analogues of those on a surface. The reaction was listed by rule, so the same pair may react faster in another way, and its molecules may never have been made. Each is taken as a monomer, though some, such as BH3 and many of Al's, dimerise. Formulas show which atoms are joined, and no multiple bonds.", "method": {"program": "PySCF 2.15.1, in Gaussian basis sets with density fitting. Elements beyond Kr have scalar-relativistic core potentials, and lighter ones no relativity.", "search": "The learned potential OrbMol-v2 searched each molecule's shapes, conformers and spins. It sought the path from random guesses with the bonds half made, and by drawing the free molecules together, and followed each saddle down on both sides. Isomers of one complex are taken to interconvert freely.", "structures": "The lowest few forms of each molecule and the lowest path's saddles were relaxed in ωB97X-D3(BJ), in def2-TZVP with def2-SVP on C and H. So were that path's intermediates, and the reactants' complex and the deepest one where the potential binds them by over 34 kJ/mol, in one whole spin. That functional also gave the harmonic vibrations (by finite differences), the dipoles, the Mayer bond orders and the Hirshfeld charges, whose free atoms are spherical, spin-restricted Hartree–Fock ones.", "energies": "Single points on those structures in def2-TZVPD, with no counterpoise correction. ωB97M-V is the main method, and each molecule has the spin that is lowest in it. Open shells are unrestricted, and so is a singlet saddle, pair's complex or molecule with a partly filled d shell, where ωB97X-D3(BJ) finds that lower. Those states were tested for stability only in that functional, from which the others start. The d⁰ molecules of Cr, Ru and Os were tested too, unless a doubt says otherwise, but are taken as open shells only where all four functionals prefer that by 8 kJ/mol or more, since exact exchange favours it. Other singlet molecules are restricted and untested. r²SCAN has no exact exchange, and usually puts barriers too low. Spin–orbit coupling is left out, but for the levels of free O, OH and halogen atoms, which are from separate first-order PBE0 runs in our DFT code.", "thermal_terms": "Ideal gases at 1 bar, of rigid rotors with unscaled harmonic vibrations, each in one conformer. The entropy of modes under about 100 cm⁻¹ is damped by Grimme's formula. All the methods share these terms.", "rates": "Transition-state theory from the free reactants over each saddle, with Eckart's tunnelling. That is in series with their meeting, as hard spheres 5 Å across, and with the products' parting, by detailed balance with such a meeting (or for a single product, with its falling apart at kT/h). They're forward rates, in the limit of high pressure, with any complex in a steady state. An error of 10 kJ/mol changes one eightfold at 300 °C. The shared entropies' error can be tenfold too, and isn't in the spread."}, "known_errors": ["Against measurements on small molecules, ωB97M-V missed three of our five marks. Its reaction enthalpies are off by 7 kJ/mol on average (8%) in 27 cases with no transition metal, which passed, and by 20 (24%) in 14 with one, which missed. Its 16 rates of abstraction are off threefold on average, which passed. Its 12 other rates are off twentyfold, and their changes between like cases by 106%, which missed. The worst are its only two of transition metals: Ti(NMe2)4 with NH3 is ten million times too slow, for no known reason, and Fe(CO)4 with H2, which changes spin, 20,000 times too fast. Its 20 activation energies are off by 7 kJ/mol (42%), which missed. In that order CCSD(T), which lacks that Ti case, is off by 6%, 16%, elevenfold, eightfold and 21%. Four more cases have no calculated rate. Nearly all the rates are of silanes and germanes, and none is of Mo, W, Ru, Rh or Ir, nor of an exchange between centres, a silylation, an addition to an oxo or a transfer of O.", "In 47 random cases with a rate, most of them small, a separate search from other random starts gave one over ten times higher in 1 (2%), by 300,000 times, and over ten times lower in 2.", "DFT refines only the potential's lowest saddle for a stage, unless that fails. "], "molecules": {"Mo((CH3)3CN)2Cl2": {"spin": "singlet", "charges_e": ["Mo +0.70"], "dipole_D": 4.98, "symmetry_number": 2}, "Si2H6": {"spin": "singlet", "reacting_bonds": ["Si–Si 2.33 Å, order 0.95"], "charges_e": ["Si +0.20"], "dipole_D": 0.0, "symmetry_number": 6}, "Mo(SiH3NC(CH3)3)((CH3)3CN)(SiH3)Cl2": {"spin": "singlet", "reacting_bonds": ["Mo–Si 2.52 Å, order 0.92", "Si–N 1.76 Å, order 0.91"], "charges_e": ["Mo +0.61", "Si +0.34"], "dipole_D": 5.21, "symmetry_number": 1}}, "the_parted_bond_in_the_product": "Si–Si 4.00 Å, order 0.00", "reaction_enthalpy_at_298_K_kJ_mol": {"ωB97M-V": -68.2, "PW6B95-D3(BJ)": -61.5, "PBE0-D3(BJ)": -53.0, "r²SCAN-D4": -35.9, "range": "32.3 kJ/mol, 59% of their mean size", "signs": "agree"}, "of_which_zero_point_kJ_mol": 12.3, "reaction_entropy_at_298_K_J_mol_K": -185.4, "ωB97M-V_reaction_free_energy_at_1_bar_kJ_mol": {"100 °C": 1.1, "200 °C": 19.7, "300 °C": 38.1, "400 °C": 56.3}, "paths": [{"whole_spin": "singlet", "tries": 224, "path": "The lowest that one search found. A lower one may exist.", "another_search": "Those tries were in two searches, and the other's path is 0.7 powers of ten slower at 300 °C in ωB97M-V.", "stages": [{"saddle_between": "the reactants' complex and the product, by descents in DFT", "imaginary_mode_cm-1": "280i", "enthalpy_over_the_free_reactants_at_298_K_kJ_mol": {"ωB97M-V": 103.5, "PW6B95-D3(BJ)": 89.8, "PBE0-D3(BJ)": 92.0, "r²SCAN-D4": 101.4, "range": "13.7 kJ/mol, 14% of their mean size", "signs": "agree"}, "of_which_zero_point_kJ_mol": 10.3, "entropy_at_298_K_J_mol_K": -194.1, "parting": ["Si–Si 2.66 Å, order 0.49"], "forming": ["Mo–Si 2.67 Å, order 0.59", "Si–N 2.06 Å, order 0.53"], "other_bonds_between_the_two": ["Mo–Si 2.81 Å, order 0.24"], "charge_on_the_first_reactants_atoms_e": 0.09, "structure_Å": "Mo 0.00 0.00 0.00; C -1.07 3.77 -1.32; H -0.85 4.84 -1.21; H -2.16 3.66 -1.43; H -0.59 3.40 -2.24; C -0.54 3.01 -0.09; C -1.27 3.43 1.19; H -2.35 3.26 1.11; H -0.90 2.85 2.04; H -1.10 4.50 1.38; C 0.96 3.26 0.05; H 1.51 2.91 -0.84; H 1.14 4.34 0.17; H 1.37 2.74 0.93; N -0.74 1.56 -0.29; C 2.86 0.20 2.70; H 3.79 -0.15 3.19; H 2.00 -0.17 3.28; H 2.85 1.30 2.71; C 2.80 -0.34 1.26; C 3.94 0.23 0.40; H 3.91 1.33 0.41; H 3.84 -0.12 -0.64; H 4.91 -0.10 0.80; C 2.80 -1.87 1.24; H 3.74 -2.26 1.67; H 2.71 -2.24 0.21; H 1.96 -2.26 1.83; N 1.56 0.13 0.69; Cl 0.69 -0.68 -2.12; Cl -1.03 -0.69 1.99; Si -1.84 -1.78 -0.74; H -0.71 -2.69 -0.36; H -2.14 -2.02 -2.17; H -2.99 -2.12 0.12; Si -2.47 0.78 -1.07; H -3.20 1.84 -0.32; H -3.60 -0.20 -1.21; H -2.15 1.16 -2.47"}]}], "rates": {"°C": [100, 200, 300, 400], "log10_rate_constant_cm3_per_molecule_and_s": {"ωB97M-V": [-31.0, -27.8, -25.6, -24.1], "PW6B95-D3(BJ)": [-29.1, -26.3, -24.4, -23.0], "PBE0-D3(BJ)": [-29.4, -26.5, -24.6, -23.2], "r²SCAN-D4": [-30.7, -27.5, -25.4, -23.9], "range": [1.9, 1.5, 1.2, 1.1]}, "ωB97M-V_log10_chance_per_collision": [-21.5, -18.3, -16.2, -14.7], "ωB97M-V_limited_at_300_°C_by": "a saddle", "ωB97M-V_tunnelling_factor_at_the_highest_saddle": [1.1, 1.0, 1.0, 1.0]}, "doubts": ["A single product has to lose its energy in collisions, so at a reactor's low pressure the rate can be far lower, or the product may fall apart in another way."], "run_times": ["search over shapes, conformers and spins, with the learned potential OrbMol-v2, 2 runs (31 to 39 atoms): 95 to 337 s each on 16 vCPUs (AMD EPYC, Intel Xeon).", "ωB97X-D3(BJ) relaxations and vibrations, and single points in four functionals, in PySCF (31 atoms): 3,933 s on 16 vCPUs (AMD EPYC).", "search over shapes, conformers and spins, with the learned potential OrbMol-v2 (8 atoms): 16 s on 4 vCPUs (Intel Xeon).", "ωB97X-D3(BJ) relaxations and vibrations, and single points in four functionals, in PySCF (8 atoms): 60 s on 4 vCPUs (AMD EPYC).", "ωB97X-D3(BJ) relaxations and vibrations, and single points in four functionals, in PySCF (39 atoms): 14,678 s on 32 vCPUs (Intel Xeon).", "search for a reaction's path, with the learned potential OrbMol-v2, 2 runs (39 atoms): 2,442 to 3,266 s each on 16 vCPUs (AMD EPYC, Intel Xeon).", "ωB97X-D3(BJ) saddle search and vibrations, and single points in four functionals, in PySCF, 2 runs (39 atoms): 6,384 to 21,816 s each on 32 vCPUs (AMD EPYC)."]}